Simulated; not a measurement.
{"formula": "PdPtSb2", "space_group": "P-3m1", "property": "Bader charges", "method": {"name": "r²SCAN, with Bader's analysis of the density", "program": "our DFT code", "known_error": "In our tests on over 100 crystals, our DFT code's and VASP's mean charges of an element differed by 0.01 e in the median, and by about 0.3 e at most, in perchlorates, where our DFT code's match a calculation with all the electrons."}, "notes": ["A Bader charge is not an oxidation state: in a salt it's usually smaller, and in an alloy it also counts how the atoms share the space.", "Our own script averages the atoms' charges, and gives any maximum of the density on a bond between two like atoms of a non-metal or metalloid to those atoms.", "Electrons between the atoms, as in an electride, count as an atom's unless the density has a maximum there.", "The values leave out spin–orbit coupling."], "structure": {"cell": {"a": 4.127, "c": 5.638}, "sites": [["Pd", "1a", 0, 0, 0], ["Pt", "1b", 0, 0, 0.5], ["Sb", "2d", "1/3", "2/3", 0.2585]], "relaxed_in": "r²SCAN", "starting_structure": "a guess, made by putting other elements into another crystal's structure, and relaxing or resizing it with learned potentials"}, "values": {"mean_charges_e": {"Pd": -0.31, "Pt": -0.8, "Sb": 0.56}, "mean_basin_volumes_Å3": {"Pd": 18.4, "Pt": 21.3, "Sb": 21.7}}, "ground_state": {"method": "r²SCAN", "program": "our DFT code", "energy_above_hull_meV_per_atom": 39, "magnetic_order": "none"}, "run_times": {"this_property": ["Our DFT code, r²SCAN single point with Bader charges (4 atoms, 3,072 k-points): 24 s on 4 vCPUs (AMD EPYC)."]}}